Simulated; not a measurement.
{"formula": "Y5RhGa2", "space_group": "Pbam", "property": "Bader charges", "method": {"name": "r²SCAN, with Bader's analysis of the density", "program": "our DFT code", "known_error": "In our tests on over 100 crystals, our DFT code's and VASP's mean charges of an element differed by 0.01 e in the median, and by about 0.3 e at most, in perchlorates, where our DFT code's match a calculation with all the electrons."}, "notes": ["Sites are numbered by element in the order of the structure's list, and are given only where an element's atoms differ by 0.05 e or more.", "A Bader charge is not an oxidation state: in a salt it's usually smaller, and in an alloy it also counts how the atoms share the space.", "Our own script averages the atoms' charges, and gives any maximum of the density on a bond between two like atoms of a non-metal or metalloid to those atoms.", "Electrons between the atoms, as in an electride, count as an atom's unless the density has a maximum there."], "structure": {"cell": {"a": 7.378, "b": 12.001, "c": 4.563}, "sites": [["Y", "2a", 0, 0, 0], ["Y", "4g", 0.1455, 0.2909, 0], ["Y", "4h", 0.1864, 0.5805, 0.5], ["Rh", "2c", 0, 0.5, 0], ["Ga", "4h", 0.0743, 0.8335, 0.5]], "relaxed_in": "r²SCAN", "starting_structure": "a guess, made by putting other elements into a known structure and scaling its cell"}, "values": {"mean_charges_e": {"Y": 1.43, "Rh": -2.72, "Ga": -2.21}, "charges_of_unlike_sites_e": {"Y1": 1.32, "Y2": 1.49, "Y3": 1.42}, "mean_basin_volumes_Å3": {"Y": 18.5, "Rh": 37.4, "Ga": 36.1}}, "ground_state": {"method": "r²SCAN", "program": "our DFT code", "energy_above_hull_meV_per_atom": 30, "magnetic_order": "none"}, "run_times": {"this_property": ["Our DFT code, r²SCAN single point with Bader charges (16 atoms, 210 k-points): 12 s on 16 vCPUs (AMD EPYC)."]}}